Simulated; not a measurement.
{"reaction": "YCp3 + HCOOH → Y(HCOO)Cp2 + CpH", "what": "Protolysis in the gas: the HCOO of HCOOH takes the place of Cp on Y, and that leaves with its H.", "abbreviations": {"CpH": "cyclopentadiene, C5H6", "Cp": "cyclopentadienyl, C5H5", "HCOO": "formate"}, "about": "One reaction of two uncharged molecules in the gas. The first is a precursor for atomic layer or chemical vapour deposition, a fragment of one or the product of its earlier exchanges, and the other a co-reactant, etchant, by-product or radical that it may meet. Such reactions run where doses overlap, and are only analogues of those on a surface. The reaction was listed by rule, so the same pair may react faster in another way, and its molecules may never have been made. Each is taken as a monomer, though some, such as BH3 and many of Al's, dimerise. Formulas show which atoms are joined, and no multiple bonds.", "method": {"program": "PySCF 2.15.1, in Gaussian basis sets with density fitting. Elements beyond Kr have scalar-relativistic core potentials, and lighter ones no relativity.", "search": "The learned potential OrbMol-v2 searched each molecule's shapes, conformers and spins. It sought the path from random guesses with the bonds half made, and by drawing the free molecules together, and followed each saddle down on both sides. Isomers of one complex are taken to interconvert freely.", "structures": "The lowest few forms of each molecule and the lowest path's saddles were relaxed in ωB97X-D3(BJ), in def2-TZVP with def2-SVP on C and H. So were that path's intermediates, and the reactants' complex and the deepest one where the potential binds them by over 34 kJ/mol, in one whole spin. That functional also gave the harmonic vibrations (by finite differences), the dipoles, the Mayer bond orders and the Hirshfeld charges, whose free atoms are spherical, spin-restricted Hartree–Fock ones.", "energies": "Single points on those structures in def2-TZVPD, with no counterpoise correction. ωB97M-V is the main method, and each molecule has the spin that is lowest in it. Open shells are unrestricted, and so is a singlet saddle, pair's complex or molecule with a partly filled d shell, where ωB97X-D3(BJ) finds that lower. Those states were tested for stability only in that functional, from which the others start. The d⁰ molecules of Cr, Ru and Os were tested too, unless a doubt says otherwise, but are taken as open shells only where all four functionals prefer that by 8 kJ/mol or more, since exact exchange favours it. Other singlet molecules are restricted and untested. r²SCAN has no exact exchange, and usually puts barriers too low. Spin–orbit coupling is left out, but for the levels of free O, OH and halogen atoms, which are from separate first-order PBE0 runs in our DFT code.", "thermal_terms": "Ideal gases at 1 bar, of rigid rotors with unscaled harmonic vibrations, each in one conformer. The entropy of modes under about 100 cm⁻¹ is damped by Grimme's formula. All the methods share these terms.", "rates": "Transition-state theory from the free reactants over each saddle, with Eckart's tunnelling. That is in series with their meeting, as hard spheres 5 Å across, and with the products' parting, by detailed balance with such a meeting (or for a single product, with its falling apart at kT/h). They're forward rates, in the limit of high pressure, with any complex in a steady state. An error of 10 kJ/mol changes one eightfold at 300 °C. The shared entropies' error can be tenfold too, and isn't in the spread."}, "known_errors": ["Against measurements on small molecules, ωB97M-V missed three of our five marks. Its reaction enthalpies are off by 7 kJ/mol on average (8%) in 27 cases with no transition metal, which passed, and by 20 (24%) in 14 with one, which missed. Its 16 rates of abstraction are off threefold on average, which passed. Its 12 other rates are off twentyfold, and their changes between like cases by 106%, which missed. The worst are its only two of transition metals: Ti(NMe2)4 with NH3 is ten million times too slow, for no known reason, and Fe(CO)4 with H2, which changes spin, 20,000 times too fast. Its 20 activation energies are off by 7 kJ/mol (42%), which missed. In that order CCSD(T), which lacks that Ti case, is off by 6%, 16%, elevenfold, eightfold and 21%. Four more cases have no calculated rate. Nearly all the rates are of silanes and germanes, and none is of Mo, W, Ru, Rh or Ir, nor of an exchange between centres, a silylation, an addition to an oxo or a transfer of O.", "In 47 random cases with a rate, most of them small, a separate search from other random starts gave one over ten times higher in 1 (2%), by 300,000 times, and over ten times lower in 2.", "DFT refines only the potential's lowest saddle for a stage, unless that fails. "], "molecules": {"YCp3": {"spin": "singlet", "reacting_bonds": ["Y–C 2.64 Å, order 0.29; summed over that group's 5 donor atoms, 1.49"], "charges_e": ["Y +0.56"], "dipole_D": 0.02, "symmetry_number": 3}, "HCOOH": {"spin": "singlet", "reacting_bonds": ["H–O 0.97 Å, order 0.95"], "dipole_D": 1.52, "symmetry_number": 1}, "Y(HCOO)Cp2": {"spin": "singlet", "reacting_bonds": ["Y–O 2.33 Å, order 0.46; summed over that group's 2 donor atoms, 0.91"], "charges_e": ["Y +0.59"], "dipole_D": 0.61, "symmetry_number": 2}, "CpH": {"spin": "singlet", "reacting_bonds": ["H–C 1.11 Å, order 0.92"], "dipole_D": 0.49, "symmetry_number": 2}}, "reaction_enthalpy_at_298_K_kJ_mol": {"ωB97M-V": -76.9, "PW6B95-D3(BJ)": -65.3, "PBE0-D3(BJ)": -73.5, "r²SCAN-D4": -82.8, "range": "17.5 kJ/mol, 23% of their mean size", "signs": "agree"}, "of_which_zero_point_kJ_mol": -4.9, "reaction_entropy_at_298_K_J_mol_K": 31.4, "ωB97M-V_reaction_free_energy_at_1_bar_kJ_mol": {"100 °C": -88.3, "200 °C": -91.0, "300 °C": -93.5, "400 °C": -96.0}, "paths": [{"whole_spin": "singlet", "tries": 208, "path": "The lowest found. A lower one may exist.", "stages": [{"saddle_between": "the reactants' complex and the products' complex, by descents in DFT", "imaginary_mode_cm-1": "1377i", "enthalpy_over_the_free_reactants_at_298_K_kJ_mol": {"ωB97M-V": -25.8, "PW6B95-D3(BJ)": -26.1, "PBE0-D3(BJ)": -33.0, "r²SCAN-D4": -49.9, "range": "24.1 kJ/mol, 72% of their mean size", "signs": "agree"}, "of_which_zero_point_kJ_mol": -8.9, "entropy_at_298_K_J_mol_K": -166.2, "parting": ["Y–C 2.73 Å, order 0.24; summed over that group's 5 donor atoms, 0.84", "H–O 1.25 Å, order 0.43"], "forming": ["Y–O 2.31 Å, order 0.41; summed over that group's 2 donor atoms, 0.45", "H–C 1.40 Å, order 0.44"], "charge_on_the_first_reactants_atoms_e": 0.08, "structure_Å": "Y 0.00 0.00 0.00; C -2.20 -2.09 0.77; H -3.22 -1.78 1.04; C -1.73 -2.31 -0.50; H -2.31 -2.23 -1.42; C -0.33 -2.68 -0.42; H 0.31 -2.96 -1.26; C 0.04 -2.68 0.92; H 1.00 -2.98 1.31; C -1.10 -2.24 1.71; H -1.26 -2.70 2.70; C 0.55 0.48 -2.54; H 1.50 0.13 -2.94; C -0.68 -0.23 -2.56; H -0.83 -1.22 -2.98; C -1.67 0.59 -1.96; H -2.72 0.33 -1.81; C -1.06 1.81 -1.59; H -1.55 2.65 -1.09; C 0.30 1.75 -1.95; H 1.04 2.54 -1.81; C 2.46 -0.58 0.76; H 2.88 -1.54 0.45; C 2.55 0.63 0.04; H 3.04 0.77 -0.93; C 1.90 1.64 0.80; H 1.80 2.69 0.52; C 1.44 1.05 2.00; H 0.92 1.57 2.80; C 1.78 -0.32 1.98; H 1.56 -1.04 2.77; O -1.55 1.10 1.31; C -1.80 0.90 2.52; H -2.38 1.67 3.07; O -1.43 -0.11 3.19; H -1.10 -1.04 2.43"}], "lowest_complexes_found": [{"what": "the products' complex", "enthalpy_over_the_free_reactants_at_298_K_kJ_mol": {"ωB97M-V": -115.3, "PW6B95-D3(BJ)": -106.2, "PBE0-D3(BJ)": -105.7, "r²SCAN-D4": -117.4, "range": "11.7 kJ/mol, 11% of their mean size", "signs": "agree"}, "entropy_at_298_K_J_mol_K": -142.6, "parting": ["Y–C 3.08 Å, order 0.12; summed over that group's 5 donor atoms, 0.22", "H–O 2.58 Å, order 0.00"], "forming": ["Y–O 2.36 Å, order 0.45; summed over that group's 2 donor atoms, 0.90", "H–C 1.10 Å, order 0.90"], "charge_on_the_first_reactants_atoms_e": 0.27}, {"what": "the reactants' complex", "enthalpy_over_the_free_reactants_at_298_K_kJ_mol": {"ωB97M-V": -62.3, "PW6B95-D3(BJ)": -62.1, "PBE0-D3(BJ)": -55.4, "r²SCAN-D4": -63.3, "range": "7.9 kJ/mol, 13% of their mean size", "signs": "agree"}, "entropy_at_298_K_J_mol_K": -157.1, "parting": ["Y–C 2.66 Å, order 0.29; summed over that group's 5 donor atoms, 1.30", "H–O 0.98 Å, order 0.89"], "forming": ["Y–O 2.45 Å, order 0.25", "H–C 2.23 Å, order 0.07"], "charge_on_the_first_reactants_atoms_e": -0.18}]}], "rates": {"°C": [100, 200, 300, 400], "log10_rate_constant_cm3_per_molecule_and_s": {"ωB97M-V": [-11.5, -12.1, -12.5, -12.7], "PW6B95-D3(BJ)": [-11.5, -12.1, -12.4, -12.7], "PBE0-D3(BJ)": [-10.5, -11.3, -11.8, -12.1], "r²SCAN-D4": [-9.5, -9.7, -10.3, -10.8], "range": [2.0, 2.4, 2.2, 1.9]}, "ωB97M-V_log10_chance_per_collision": [-2.1, -2.7, -3.1, -3.4], "ωB97M-V_limited_at_300_°C_by": "a saddle", "ωB97M-V_tunnelling_factor_at_the_highest_saddle": [1.0, 1.0, 1.0, 1.0]}, "doubts": ["Some of these results are doubtful; see the notes after them."], "notes_on_the_results": {"doubts": ["Its highest saddle lies below the free reactants in electronic energy, where transition-state theory overstates the rate. No barrier was sought on the way into the complex before it."]}, "run_times": ["search over shapes, conformers and spins, with the learned potential OrbMol-v2, 2 runs (25 to 31 atoms): 159 to 227 s each on 16 vCPUs (AMD EPYC).", "ωB97X-D3(BJ) relaxations and vibrations, and single points in four functionals, in PySCF, 2 runs (25 to 31 atoms): 2,506 to 5,385 s each on 16 vCPUs (AMD EPYC).", "search over shapes, conformers and spins, with the learned potential OrbMol-v2, 2 runs (5 to 11 atoms): 20 to 21 s each on 4 vCPUs (AMD EPYC).", "ωB97X-D3(BJ) relaxations and vibrations, and single points in four functionals, in PySCF, 2 runs (5 to 11 atoms): 63 to 154 s each on 4 vCPUs (AMD EPYC).", "search for a reaction's path, with the learned potential OrbMol-v2, 2 runs (36 atoms): 2,536 to 3,515 s each on 16 vCPUs (AMD EPYC).", "ωB97X-D3(BJ) saddle search and vibrations, and single points in four functionals, in PySCF (36 atoms): 17,258 s on 16 vCPUs (AMD EPYC).", "ωB97X-D3(BJ) relaxation of a complex, its vibrations, and single points in four functionals, in PySCF, 2 runs (36 atoms): 10,717 to 12,082 s each on 16 vCPUs (AMD EPYC)."]}